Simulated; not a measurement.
{"series": "The 180° wall on (10-10), the zigzag inversion boundary IDB*, in AlN with about 50% of its Al replaced, in arrangement 3", "what_changes": "the guests", "about": "These values are gathered from the members' own records, and the series may have further members that aren't given here. A pair of members is compared in the methods that have both. The methods disagree on it if two put it in opposite orders, each by more than any stated margin, and it's otherwise too close to tell if one is within that margin. Signs are counted likewise. A percentage is null where the mean size is within the margin. Agreement between methods doesn't show that they're right.", "quantities": [{"quantity": "the wall's energy, in mJ/m²", "methods_and_checks": ["Plane-wave PAW DFT at 0 K in the DFT code. The structures are r²SCAN+rVV10's, and the other methods are single points on those, scaled to their own lattices. No directly measured wall energy was found to check these against."], "members": [{"member": "Ga", "r²SCAN+rVV10": 313.0, "r²SCAN": 298.0, "PBEsol": 299.0, "LDA": 317.0, "HSE06": 294.0}, {"member": "Sc", "r²SCAN+rVV10": 179.0, "r²SCAN": 176.0, "PBEsol": 163.0, "LDA": 171.0, "HSE06": 171.0}], "agreement": {"margin": 10.0, "all methods": {"on_each_member's_sign": {"agree": 2, "disagree": 0}, "on_each_pair's_order": {"agree": 1, "disagree": 0}}, "r²SCAN against r²SCAN+rVV10": {"on_each_member's_sign": {"agree": 2, "disagree": 0}, "on_each_pair's_order": {"agree": 1, "disagree": 0}, "mean_difference": -9.0, "mean_absolute_difference_as_percent_of_the_mean_size": 3.7, "mean_absolute_difference_in_changes_between_members_as_percent_of_their_mean_size": 9.0}, "PBEsol against r²SCAN+rVV10": {"on_each_member's_sign": {"agree": 2, "disagree": 0}, "on_each_pair's_order": {"agree": 1, "disagree": 0}, "mean_difference": -15.0, "mean_absolute_difference_as_percent_of_the_mean_size": 6.1, "mean_absolute_difference_in_changes_between_members_as_percent_of_their_mean_size": 1.5}, "LDA against r²SCAN+rVV10": {"on_each_member's_sign": {"agree": 2, "disagree": 0}, "on_each_pair's_order": {"agree": 1, "disagree": 0}, "mean_difference": -2.0, "mean_absolute_difference_as_percent_of_the_mean_size": 2.4, "mean_absolute_difference_in_changes_between_members_as_percent_of_their_mean_size": 9.0}, "HSE06 against r²SCAN+rVV10": {"on_each_member's_sign": {"agree": 2, "disagree": 0}, "on_each_pair's_order": {"agree": 1, "disagree": 0}, "mean_difference": -13.5, "mean_absolute_difference_as_percent_of_the_mean_size": 5.5, "mean_absolute_difference_in_changes_between_members_as_percent_of_their_mean_size": 8.2}}}, {"quantity": "the mean barrier to one step of the wall, in mJ/m²", "methods_and_checks": ["Plane-wave PAW DFT at 0 K in the DFT code. The structures are r²SCAN+rVV10's, and the other methods are single points on those, scaled to their own lattices. These barriers are for a periodic cell, and none has been checked against a measurement. In AlN eight defects' effects on one changed by 100% of their mean size, on average, in a cell of twice the area. The wall was held flat, so that all the rows of atoms in one plane reverse together. A wall that moves row by row meets lower barriers."], "members": [{"member": "Ga", "r²SCAN+rVV10": 564.0, "r²SCAN": 562.0, "PBEsol": 523.0, "LDA": 551.0, "HSE06": 562.0}, {"member": "Sc", "r²SCAN+rVV10": 150.0, "r²SCAN": 152.0, "PBEsol": 130.0, "LDA": 137.0, "HSE06": 147.0}], "agreement": {"margin": 10.0, "all methods": {"on_each_member's_sign": {"agree": 2, "disagree": 0}, "on_each_pair's_order": {"agree": 1, "disagree": 0}}, "r²SCAN against r²SCAN+rVV10": {"on_each_member's_sign": {"agree": 2, "disagree": 0}, "on_each_pair's_order": {"agree": 1, "disagree": 0}, "mean_difference": 0.0, "mean_absolute_difference_as_percent_of_the_mean_size": 0.6, "mean_absolute_difference_in_changes_between_members_as_percent_of_their_mean_size": 1.0}, "PBEsol against r²SCAN+rVV10": {"on_each_member's_sign": {"agree": 2, "disagree": 0}, "on_each_pair's_order": {"agree": 1, "disagree": 0}, "mean_difference": -30.5, "mean_absolute_difference_as_percent_of_the_mean_size": 8.5, "mean_absolute_difference_in_changes_between_members_as_percent_of_their_mean_size": 5.1}, "LDA against r²SCAN+rVV10": {"on_each_member's_sign": {"agree": 2, "disagree": 0}, "on_each_pair's_order": {"agree": 1, "disagree": 0}, "mean_difference": -13.0, "mean_absolute_difference_as_percent_of_the_mean_size": 3.6, "mean_absolute_difference_in_changes_between_members_as_percent_of_their_mean_size": 0.0}, "HSE06 against r²SCAN+rVV10": {"on_each_member's_sign": {"agree": 2, "disagree": 0}, "on_each_pair's_order": {"agree": 1, "disagree": 0}, "mean_difference": -2.5, "mean_absolute_difference_as_percent_of_the_mean_size": 0.7, "mean_absolute_difference_in_changes_between_members_as_percent_of_their_mean_size": 0.2}}}]}